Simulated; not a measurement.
{"formula": "MgCo2In5", "space_group": "P4_2/m", "property": "magnetic ground state among collinear orders", "method": {"name": "r²SCAN", "program": "dft", "known_error": "On metals of V to Ni other than oxides and halides in our tests, it told rightly whether a magnet has a net moment or is an antiferromagnet in 82 of 96, made strong magnets' net moments 14% too large on average, and gave moments to 13 of 22 that have no magnetic order. Its competing phases and elements may have used any of our builds. Put on one zero, their energies agreed within 0.13 meV per atom in nine of ten, but about one magnetic run in fifty ended in another state."}, "notes": ["The moments are spins alone, and a site's is that within a sphere whose radius is about 0.4 of its atom's shortest bond.", "The polarisation is averaged over about 0.1 eV.", "In our tests r²SCAN made most magnetic metals' net moments too large, a few by over half. A weak moment can be several times too large, and even a large one may not be real."], "caution": "Some of these results are doubtful; see the notes after them.", "values": {"magnetic_order": "ferromagnetic", "kind_of_order_is_decided_in_this_method": true, "net_moment_μB_per_formula_unit": 1.0, "magnetisation_T": 0.072, "site_moments_μB": {"Co": 0.6}, "spin_polarisation_at_fermi_level_percent": 81, "whole_band_gap_of_the_insulating_spin_eV": 0.17, "list_of_orders": [{"order": "parallel spins", "energy_meV_per_magnetic_atom": 0}, {"order": "spins opposed in 1/4 of the Co–Co pairs at 5.00 Å, half at 5.15 Å and none at 6.87 Å", "energy_meV_per_magnetic_atom": 12.4}, {"order": "spins opposed in half of the Co–Co pairs at 5.00 Å, all at 5.15 Å and all at 6.87 Å", "energy_meV_per_magnetic_atom": 13.2}, {"order": "spins opposed in half of the Co–Co pairs at 5.00 Å, all at 5.15 Å and none at 6.87 Å (0.3 to 0.7 μB on Co)", "energy_meV_per_magnetic_atom": 21}]}, "structure": {"cell": {"a": 6.846, "c": 6.865}, "sites": [["Mg", "2a", 0, 0, 0], ["Co", "4j", 0.1527, 0.3558, 0], ["In", "2b", 0.5, 0.5, 0], ["In", "8k", 0.1481, 0.665, 0.2423]], "relaxed_in": "r²SCAN", "starting_structure": "a guess, made by putting other elements into another crystal's structure, and relaxing or resizing it with learned potentials"}, "ground_state": {"method": "r²SCAN", "program": "dft", "energy_above_hull_meV_per_atom": 0}, "notes_on_the_results": {"notes": ["By their coarse meshes of k-points, the list's energies can be several meV off.", "This is the lowest state found from 12 collinear starts. The list's distances and energies, per Co, are from rougher runs with fewer k-points, on the structure relaxed from parallel spins. With the full k-points, and relaxed only where that promised a gain, the best other state (spins opposed in half of the pairs at 5.00 Å, all at 5.15 Å and all at 6.87 Å) lies 10.8 meV per Co higher. The list leaves out further states, from +23 up.", "It is a half-metal, with its gap in the minority spin. The polarisation's average reaches an edge of that gap, so the polarisation isn't a half-metal's 100% in the other spin, and the crystal may only be near one."]}}